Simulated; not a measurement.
{"series": "The slip by 1/2[1 -1 0] on (1 1 1) in fluorite-type CoSi2, by biaxial strain", "what_changes": "the biaxial strain", "about": "These values are gathered from the members' own records, and the series may have further members that aren't given here. A pair of members is compared in the methods that have both. The methods disagree on it if two put it in opposite orders, each by more than any stated margin, and it's otherwise too close to tell if one is within that margin. Signs are counted likewise. A percentage is null where the mean size is within the margin. Agreement between methods doesn't show that they're right.", "quantities": [{"quantity": "the highest energy on the straight path, in mJ/m²", "methods_and_checks": [{"for": ["−2% of biaxial strain", "+2% of biaxial strain"], "about": "r²SCAN relaxed a member in the DFT code, with plane waves and PAW, and any other functional is a single point on that structure, scaled to its own volume but for HSE06 and TASK. The strain lies in the fault's plane, and the crystal is free along the normal. The energy of slip hasn't been checked against measurements. The effect of strain or of carriers hasn't been checked against measurements."}, {"for": ["none"], "about": "r²SCAN relaxed a member in the DFT code, with plane waves and PAW, and any other functional is a single point on that structure, scaled to its own volume but for HSE06 and TASK. The energy of slip hasn't been checked against measurements."}], "members": [{"member": "−2% of biaxial strain", "r2SCAN": 2251.0, "PBEsol": 2200.0, "RPBE": 1907.0, "LDA": 2309.0}, {"member": "none", "r2SCAN": 1914.0, "PBEsol": 1857.0, "RPBE": 1605.0, "LDA": 1967.0}, {"member": "+2% of biaxial strain", "r2SCAN": 1665.0, "PBEsol": 1618.0, "RPBE": 1394.0, "LDA": 1727.0}], "agreement": {"margin": 5.0, "all methods": {"on_each_member's_sign": {"agree": 3, "disagree": 0}, "on_each_pair's_order": {"agree": 3, "disagree": 0}}, "PBEsol against r2SCAN": {"on_each_member's_sign": {"agree": 3, "disagree": 0}, "on_each_pair's_order": {"agree": 3, "disagree": 0}, "mean_difference": -51.7, "mean_absolute_difference_as_percent_of_the_mean_size": 2.7, "mean_absolute_difference_in_changes_between_members_as_percent_of_their_mean_size": 1.7}, "RPBE against r2SCAN": {"on_each_member's_sign": {"agree": 3, "disagree": 0}, "on_each_pair's_order": {"agree": 3, "disagree": 0}, "mean_difference": -308.0, "mean_absolute_difference_as_percent_of_the_mean_size": 15.8, "mean_absolute_difference_in_changes_between_members_as_percent_of_their_mean_size": 12.5}, "LDA against r2SCAN": {"on_each_member's_sign": {"agree": 3, "disagree": 0}, "on_each_pair's_order": {"agree": 3, "disagree": 0}, "mean_difference": 57.7, "mean_absolute_difference_as_percent_of_the_mean_size": 3.0, "mean_absolute_difference_in_changes_between_members_as_percent_of_their_mean_size": 1.5}}}, {"quantity": "the highest energy on the path that relaxes sideways, in mJ/m²", "methods_and_checks": [{"for": ["−2% of biaxial strain", "+2% of biaxial strain"], "about": "r²SCAN relaxed a member in the DFT code, with plane waves and PAW, and any other functional is a single point on that structure, scaled to its own volume but for HSE06 and TASK. The strain lies in the fault's plane, and the crystal is free along the normal. The energy of slip hasn't been checked against measurements. The effect of strain or of carriers hasn't been checked against measurements."}, {"for": ["none"], "about": "r²SCAN relaxed a member in the DFT code, with plane waves and PAW, and any other functional is a single point on that structure, scaled to its own volume but for HSE06 and TASK. The energy of slip hasn't been checked against measurements."}], "members": [{"member": "−2% of biaxial strain", "r2SCAN": 1832.0, "PBEsol": 1626.0, "RPBE": 1508.0, "LDA": 1757.0}, {"member": "none", "r2SCAN": 1620.0, "PBEsol": 1419.0, "RPBE": 1318.0, "LDA": 1539.0}, {"member": "+2% of biaxial strain", "r2SCAN": 1468.0, "PBEsol": 1287.0, "RPBE": 1192.0, "LDA": 1402.0}], "agreement": {"margin": 5.0, "all methods": {"on_each_member's_sign": {"agree": 3, "disagree": 0}, "on_each_pair's_order": {"agree": 3, "disagree": 0}}, "PBEsol against r2SCAN": {"on_each_member's_sign": {"agree": 3, "disagree": 0}, "on_each_pair's_order": {"agree": 3, "disagree": 0}, "mean_difference": -196.0, "mean_absolute_difference_as_percent_of_the_mean_size": 12.0, "mean_absolute_difference_in_changes_between_members_as_percent_of_their_mean_size": 6.9}, "RPBE against r2SCAN": {"on_each_member's_sign": {"agree": 3, "disagree": 0}, "on_each_pair's_order": {"agree": 3, "disagree": 0}, "mean_difference": -301.0, "mean_absolute_difference_as_percent_of_the_mean_size": 18.3, "mean_absolute_difference_in_changes_between_members_as_percent_of_their_mean_size": 13.2}, "LDA against r2SCAN": {"on_each_member's_sign": {"agree": 3, "disagree": 0}, "on_each_pair's_order": {"agree": 3, "disagree": 0}, "mean_difference": -74.0, "mean_absolute_difference_as_percent_of_the_mean_size": 4.5, "mean_absolute_difference_in_changes_between_members_as_percent_of_their_mean_size": 4.1}}}]}